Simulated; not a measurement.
{"series": "Substitutes for Ni, and its vacancy, at the 1/2⟨110⟩ edge dislocation in Ni", "what_changes": "the defect", "about": "These values are gathered from the members' own records, and the series may have further members that aren't given here. A pair of members is compared in the methods that have both. The methods disagree on it if two put it in opposite orders, each by more than any stated margin, and it's otherwise too close to tell if one is within that margin. Signs are counted likewise. A percentage is null where the mean size is within the margin. Agreement between methods doesn't show that they're right.", "quantities": [{"quantity": "the binding energy at the best place found, in eV (positive for attraction)", "methods_and_checks": ["Plane-wave PAW DFT, on periodic arrays of dislocations 1 to 4 nm apart. PBEsol relaxed the structures, or RPBE those of Fe, Co and Ni, and the other methods are single points. This kind of calculation narrowly missed its check against measurements. r²SCAN gave 9 of 13 bindings within a factor of 1.5 (median error 18%), while H in Al, N in Fe, O in Ta and Ag in Al were 36 to 70% too weak. Differences between like cases had 13 of 16 signs right, but a median error of 53%, where 50% was allowed. That covers only the hosts Al, Fe, Ni, Cu, Ag, Ta and W."], "members": [{"member": "vacancy"}, {"member": "Mg"}, {"member": "Al", "RPBE": 0.16}, {"member": "Si", "RPBE": 0.2, "r²SCAN": 0.17}, {"member": "P"}, {"member": "S"}, {"member": "Ar"}, {"member": "Sc"}, {"member": "Ti"}, {"member": "V", "RPBE": 0.17}, {"member": "Cr", "note": "Its record lists doubts.", "RPBE": 0.12}, {"member": "Mn", "RPBE": 0.16}, {"member": "Fe", "RPBE": 0.09, "r²SCAN": 0.15}, {"member": "Co", "RPBE": 0.03, "r²SCAN": 0.06}, {"member": "Cu", "RPBE": 0.11, "r²SCAN": 0.15}, {"member": "Zn"}, {"member": "Ga"}, {"member": "Ge"}, {"member": "Y"}, {"member": "Zr"}, {"member": "Nb"}, {"member": "Mo", "r²SCAN": 0.4}, {"member": "Ru"}, {"member": "Rh"}, {"member": "Pd"}, {"member": "Ag"}, {"member": "In", "RPBE": 0.6}, {"member": "Sn", "r²SCAN": 0.7}, {"member": "Sb"}, {"member": "Hf"}, {"member": "Ta"}, {"member": "W"}, {"member": "Re", "RPBE": 0.2}, {"member": "Os", "r²SCAN": 0.2}, {"member": "Ir"}, {"member": "Pt"}, {"member": "Au"}, {"member": "Bi"}]}]}